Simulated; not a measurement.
{"series": "Thermal ALD on Pt(111) with AlH3(N(CH3)3)", "what_changes": "the metal's precursor", "about": "These values are gathered from the members' own records, and the series may have further members that aren't given here. A pair of members is compared in the methods that have both. The methods disagree on it if two put it in opposite orders, each by more than any stated margin, and it's otherwise too close to tell if one is within that margin. Signs are counted likewise. A percentage is null where the mean size is within the margin. Agreement between methods doesn't show that they're right.", "quantities": [{"quantity": "the width of the film's window of self-limited growth up to 400 °C, in K (25 for each temperature in it)", "methods_and_checks": ["Our own mean-field simulations of thermal ALD on one face of the film, every 25 °C from 50 to 650 °C, with rate constants from plane-wave DFT: rev-vdW-DF2's structures and vibrations, and each functional's single points. Doses are 10 Pa of the precursor for 2 s and 100 Pa of each co-reactant for 10 s. optB88-vdW is close kin to rev-vdW-DF2, and RPBE has no dispersion, which can give a molecule a false barrier to landing. The model has only the film's own surface and buries free carbon only where a quantity says so, so it can miss the decomposition that ends a real window. It assumes that by-products never return, so that an uphill cycle can run, that a dose of Si or B limits itself, and that just one layer of a compound film can react in a cycle, and mixes freely. It also assumes that H and a co-reactant's own species don't crowd the precursor's, though in DFT's layers they do. Many windows rest on that, so a note gives rev-vdW-DF2's value with shared crowding where it differs. Each cycle has its own list of steps, whose choice can change a carbon-bearing precursor's growth hundreds of times, and decide whether there is any. A full layer can jam, since a step's products need their whole size in it, which can give a false lack of growth. Growth can be very sensitive to those sizes: making one residue 7% smaller cut one cycle's a hundredfold, and giving fragments that differ only in H their own sizes, in place of one, moved some onsets by over 200 K, in several functionals alike. Growth counts as the film's where it's near its composition, the precursor doesn't go on depositing with its residues, and no one foreign solid stays favoured, with over one atom a nm² of its foreign elements on the face, through all the doses (in unlimited growth, the precursor's) of the last cycle, or of most of the last ones where they swing. One usually is after some dose, so a real film may be impure. Growth doesn't count as self-limited where a longer dose of the precursor, or of a co-reactant with Al or Zn, was found to raise the deposit steeply, to several layers. All four functionals put every checked deposition from a halide, a carbonyl or RuO4 too far uphill, by about half of its enthalpy's mean size, so a lack of growth, or etching, may be false even where they agree. This model missed our pass mark against published processes (70% of each outcome right, and temperatures within 50 K, better than guessing their median and 75% in order). So did an earlier version, whose cases guided its changes. It ran at its own doses, on flat faces, and is fitted to no case, but wasn't built blind to any. Growth counted, self-limited or not, at any temperature that the paper tried, unless one foreign solid stayed favoured. The figures are rev-vdW-DF2's. Its new cases are too few for a pass. Of 6 processes that grew the metal, it grew it in 3, but all of those are just old cases with one more dose. In 6 that grew an oxide or a nitride, it grew no metal, but nothing else either. For 7 precursors, its temperatures of decomposition were a mean 219 K from the published ones (42% of the absolute temperature; +162 K with its sign), or 120 K (23%; +40 K) if their carbon can become graphite, against 85 K for guessing their median. Many of the published ones are only upper bounds, and one is disputed. On the old cases, which are no test of the changes, it grew the metal in 19 of the 24 that did (RPBE in 4, and rev-vdW-DF2 in 2 if every adsorbate crowds every other), and wrongly in 3 of the 11 that didn't. It was off by 78 K (16%; +58 K) in 18 lowest reported temperatures of growth, against 47 K for guessing, and by 267 K (50%; +255 K) in 8 of decomposition, or 126 K (24%; +37 K) with graphite, against 86 K. Temperatures outside 50 to 650 °C count as those ends, and without graphite 9 of the 15 precursors didn't decompose below 650 °C. Most of the processes that grew the metal burn the ligands of Ru, Rh or Ir, and none confirms the model's growth from a chloride, or of a silicide or an aluminide. The model also missed our pass mark on published processes for Co, Cu, Ni, Pt, W and four nitrides, with no silicide or aluminide among them. They were listed beforehand, but the model was then changed after runs on closely related cycles, and a few weren't calculated. In rev-vdW-DF2 it grew the metal in 13 of 15 that did (7 if every adsorbate crowds every other, and 4 in RPBE), though two of those were only a Cu precursor's own decomposition. The count stayed at 13 until more of nitrogen's steps were added, which made it 14, but that came after these results had been seen, so the gain is no test. It grew the metal in just 2 of 12 more that had been set aside as poorer tests. It grew a conducting nitride in 2 of 10 that did, and only from 450 °C. Of 28 that gave an oxide, another nitride or nothing, it wrongly grew the conductor in 11 (4 with that crowding), and nothing in 14. With O₂ or O₃ as the only co-reactant, all 12 processes of Co, Cu, Ni and W really gave oxides, but it gave the metal in 7. It was off by a mean 122 K (23% of the absolute temperature; +89 K with its sign) in 11 lowest reported temperatures of growth, most of all on the nitrides, against 79 K for guessing their median. In 11 temperatures of decomposition, many only bounds and none on Cu or Ni, it was off by 264 K (51%; +264 K), or 135 K (26%; +84 K) with graphite, against 66 K. Those figures count as 650 °C the 2 that didn't grow below that, and the 7 that didn't decompose (1 with graphite)."], "members": [{"member": "Pt(acac)2", "note": "The precursor's carbon has no sink in the model's main runs, so any that stays shuts the face, and limits the growth by assumption. A lack of deposition by the precursor alone, or a window's upper end, is therefore no sign that it's stable. In the other limit, if its carbon can also become graphite with no barrier, which may be too easy, the precursor alone first goes on depositing at 175 °C in rev-vdW-DF2. Only bare C atoms and chains become graphite, so any other fragments can jam the face, and delay that by over 100 K.", "rev-vdW-DF2": 0.0, "r²SCAN+rVV10": 0.0, "optB88-vdW": 0.0, "RPBE": 0.0}, {"member": "PtF6", "note": "AlF or AlF3 or PtF4 leaves as fast as its vapour pressure in the model allows at 50 to 75, 275 and 325 to 475 °C in rev-vdW-DF2; 175 and 425 to 650 °C in r²SCAN+rVV10; 100 to 125, 250, 325 to 350 and 425 to 550 °C in optB88-vdW. That rate is an upper bound, and the pressure can be several powers of ten off, so any etching, onset or end of growth there is unsure. Near or below the simulated amounts of AlF*, DFT's layers rebuild the face or react, so their saturation is unsure, and a real face may go on reacting.", "rev-vdW-DF2": 0.0, "r²SCAN+rVV10": 0.0, "optB88-vdW": 0.0, "RPBE": 0.0}], "agreement": {"margin": 25.0, "all methods but RPBE": {"on_each_member's_sign": {"agree": 0, "disagree": 0, "too_close_to_tell": 2}, "on_each_pair's_order": {"agree": 0, "disagree": 0, "too_close_to_tell": 1}}, "all methods": {"on_each_member's_sign": {"agree": 0, "disagree": 0, "too_close_to_tell": 2}, "on_each_pair's_order": {"agree": 0, "disagree": 0, "too_close_to_tell": 1}}, "r²SCAN+rVV10 against rev-vdW-DF2": {"on_each_member's_sign": {"agree": 0, "disagree": 0, "too_close_to_tell": 2}, "on_each_pair's_order": {"agree": 0, "disagree": 0, "too_close_to_tell": 1}, "mean_difference": 0.0, "mean_absolute_difference_as_percent_of_the_mean_size": null, "mean_absolute_difference_in_changes_between_members_as_percent_of_their_mean_size": null}, "optB88-vdW against rev-vdW-DF2": {"on_each_member's_sign": {"agree": 0, "disagree": 0, "too_close_to_tell": 2}, "on_each_pair's_order": {"agree": 0, "disagree": 0, "too_close_to_tell": 1}, "mean_difference": 0.0, "mean_absolute_difference_as_percent_of_the_mean_size": null, "mean_absolute_difference_in_changes_between_members_as_percent_of_their_mean_size": null}, "RPBE against rev-vdW-DF2": {"on_each_member's_sign": {"agree": 0, "disagree": 0, "too_close_to_tell": 2}, "on_each_pair's_order": {"agree": 0, "disagree": 0, "too_close_to_tell": 1}, "mean_difference": 0.0, "mean_absolute_difference_as_percent_of_the_mean_size": null, "mean_absolute_difference_in_changes_between_members_as_percent_of_their_mean_size": null}}}]}